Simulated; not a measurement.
{"material": "P-3m1 Li₂CeP₂(0001) on F-43m GaAs(111)B", "family": "junctions of semiconductors and insulators", "design": {"substrate": "GaAs", "film": "Li2CeP2", "fit": 1}, "method": "One abrupt interface between two stoichiometric slabs in vacuum, at 0 K, with the film strained to the substrate. Indices are on the axes of each space group's standard setting. Each crystal was relaxed beforehand in r²SCAN+rVV10 in VASP. The learned potential PET-MAD ranked its faces and endings, and with D3 chose the arrangement, and but for magnetic metals and some other magnets set the film's thinning and inner displacements and each slab's far face, which DFT holds as they are. r²SCAN+rVV10 in our DFT code (PAW, 480 eV, dipole correction) relaxed up to 6 Å on each side of the interface, and the same atoms of each slab alone, for up to three pairs of endings. The values are those of the pair with the highest work of separation less the cost of its two cuts, which is the potential's less what the bare slabs gain in DFT. Band edges are those of the unstrained bulk crystals in HSE06, plus any spin–orbit shift from r²SCAN in VASP, lined up by the atoms' potentials in each slab's middle, and followed to the interface along any field there.", "check_against_measurements": {"summary": "The valence offsets were compared with published measurements on 103 pairs, whatever face was measured, and the conduction offsets on 40, many of them derived from measured gaps. They were 0.91 and 0.93 eV off (root mean square). Half of the valence offsets were within 0.38 eV, but 19 missed by over 1 eV, and the worst by 3.9 eV. Sorted afterwards, those with a face that is said to be made neutral by a partly filled plane, or with a warning of a field, did no better than predicting no change, and those with a gap of over 6 eV were about 1.2 eV off. The work and the dipole are unchecked. About a fifth of the library was added after this comparison: most of its magnets, ordered alloys and semimetals, every crystal of over 24 atoms, and those with Pr, Nd or a noble gas.", "properties": {"valence offset": {"bar": "missed, with a mean error in a change of 0.92 eV, against a bar of 0.35 and 1.76 for predicting no change", "least_change_taken_as_resolved": "0.95 eV"}, "conduction offset": {"bar": "missed, with a mean error in a change of 0.70 eV, against a bar of 0.35 and 1.42 for predicting no change", "least_change_taken_as_resolved": "0.95 eV"}}}, "known_limit": "Our DFT code often warns that a k-mesh, which is shifted off Γ, lacks the crystal's symmetry. For 107 bulk crystals with that warning, the HSE06 gaps were within 0.1 eV of VASP's. Its effect on the slabs is untested.", "warnings": ["Nothing tests how far the two crystals would react in time, or whether this interface could be grown. Other faces, endings or oxygen contents can give very different values."], "caution": "Some of these results are doubtful; see the notes after them.", "substrate": {"formula": "GaAs", "space_group": "F-43m", "lattice_lengths_A": [5.65, 5.65, 5.65], "face": "(111)B", "cells_in_the_ending": 4, "outer_planes_before_relaxing": "Ga, As₄ at 2.4 Å", "on_the_relaxed_bare_face": "each element's outermost atom lies at a depth of 0.0 Å for Ga and 1.0 Å for As", "hse06_gap_eV": 1.31, "r2scan_rvv10_gap_without_spin_orbit_coupling_eV": 1.02, "spin_orbit_coupling_included": true, "bare_ionisation_energy_eV": 4.86, "bare_electron_affinity_eV": 3.55}, "film": {"formula": "Li2CeP2", "space_group": "P-3m1", "lattice_lengths_A": [4.139, 4.139, 6.629], "face": "(0001)", "cells_in_the_ending": 1, "outer_planes_before_relaxing": "Li, P at 1.0 Å, Ce at 2.5 Å", "on_the_relaxed_bare_face": "each element's outermost atom lies at a depth of 0.0 Å for Li, 0.9 Å for P and 2.6 Å for Ce", "note": "The lattice lengths are the unstrained crystal's, and the bare levels the strained film's.", "hse06_gap_eV": 1.44, "r2scan_rvv10_gap_without_spin_orbit_coupling_eV": 0.93, "spin_orbit_coupling_included": true, "bare_ionisation_energy_eV": 3.57, "bare_electron_affinity_eV": 2.13}, "fit": "4 cells of Li₂CeP₂(0001) on 4 of GaAs(111)B, with [2-1-10] along [10-1], in 55.3 Å² and 136 atoms; the film is strained by −3.5% and −3.5% in the plane and +2.2% along its normal", "values": {"valence_offset_eV": -0.98, "conduction_offset_eV": -0.85, "work_of_separation_J_per_m2": 1.1, "shortest_distance_across_A": 2.45, "interface_dipole_eV": -2.27, "alignment": "staggered (type II), with the lower conduction edge in Li₂CeP₂ and the higher valence edge in GaAs"}, "standard_errors": {}, "definitions": {"valence_offset_eV": "The film's valence edge less the substrate's.", "conduction_offset_eV": "The film's conduction edge less the substrate's.", "work_of_separation_J_per_m2": "The energy to part the interface into two relaxed slabs, with the film still strained.", "shortest_distance_across_A": "The shortest distance between an atom of the substrate and one of the film.", "interface_dipole_eV": "How far joining raises the film's levels against the substrate's, from where a common vacuum level puts them."}, "search": ["the learned potential PET-MAD, with D3's dispersion, relaxed 32 placings of 2 pairs of endings, and has a work of separation of 1.31 J/m² for this one", "GaAs(111)B is made neutral by a partly filled outer plane, and ends, before relaxing and in 4 cells of its face, in Ga, As₄ at 2.4 Å", "Li₂CeP₂ ends, before relaxing and in one cell of its face, in Li, P at 1.0 Å, Ce at 2.5 Å"], "other_endings": ["in the same DFT with GaAs ending in As₃, Ga₄ at 0.8 Å, which ranks 0.75 J/m² behind: valence offset −0.64 eV, conduction offset −0.51 eV, dipole −2.93 eV and work of separation 0.47 J/m², with a bare ionisation energy of 5.85 eV for GaAs and P–Ga nearest across (its joined cell's furthest atom, of Ga, moved 2.43 Å; less sure, for next to no gap in the joined cell, states deep in a bare slab's gap, a rearranged joined cell and the start of a reaction or of mixing)"], "bonding": "shortest distance across 2.45 Å (P–Ga, the film's atom first); contacts within 1.17 times their covalent radii and 0.7 Å of both atoms' shortest: P–Ga 5.4 per nm² at 2.45–2.46 Å, Li–Ga 12.7 per nm² at 2.76–2.89 Å, Li–As 10.9 per nm² at 2.83 Å, Ce–Ga 1.8 per nm² at 2.99 Å", "structure": {"cell_A": [[7.99, 0.0, 0.0], [-3.995, 6.919, 0.0], [0.0, 0.0, 60.48]], "symbols": "Ga Ga Ga As As As As Ga Ga Ga Ga As As As As Ga Ga Ga Ga As As As As Ga Ga Ga Ga As As As As Ga Ga Ga Ga As As As As Ga Ga Ga Ga As As As As Ga Ga Ga Ga As As As As Ga Li P Ce P Li Li P Ce P Li Li P Ce P Li Li P Ce P Li Li P Ce P Li Li P Ce P Li Li P Ce P Li Li P Ce P Li Li P Ce P Li Li P Ce P Li Li P Ce P Li Li P Ce P Li Li P Ce P Li Li P Ce P Li Li P Ce P Li Li P Ce P Li", "substrate_atoms": 56, "positions_from_the_learned_potential_A": [[2.15, 5.67, 6.51], [3.99, 2.48, 6.51], [-2.15, 5.67, 6.51], [-1.75, 3.31, 6.59], [-0.0, 0.29, 6.59], [1.74, 3.31, 6.59], [-0.0, 6.91, 6.65], [0.0, 0.0, 9.08], [-1.99, 3.45, 9.08], [0.0, 6.92, 9.15], [1.99, 3.45, 9.07], [0.0, 4.6, 9.94], [1.99, 1.16, 9.94], [4.0, 4.61, 9.93], [6.0, 1.15, 9.94], [2.0, 1.15, 12.38], [-0.0, 4.61, 12.38], [5.99, 1.15, 12.38], [3.99, 4.61, 12.38], [2.0, 5.77, 13.19], [3.99, 2.31, 13.19], [-2.0, 5.77, 13.19], [-0.0, 2.31, 13.19], [3.99, 2.31, 15.64], [2.0, 5.77, 15.64], [0.0, 2.31, 15.64], [-2.0, 5.77, 15.64], [0.0, 0.0, 16.45], [5.99, 3.46, 16.45], [3.99, 0.0, 16.45], [2.0, 3.46, 16.45], [5.99, 3.46, 18.9], [0.0, 0.0, 18.9], [2.0, 3.46, 18.9], [3.99, 0.0, 18.9], [2.0, 1.15, 19.72], [-0.0, 4.61, 19.72], [5.99, 1.15, 19.72], [3.99, 4.61, 19.72], [-0.0, 4.61, 22.16], [2.0, 1.15, 22.16], [3.99, 4.61, 22.16], [5.99, 1.15, 22.16], [4.0, 2.3, 22.96], [2.0, 5.77, 22.96], [-0.0, 2.3, 22.96], [-2.0, 5.77, 23.0], [1.99, 5.88, 25.4], [4.09, 2.25, 25.4], [-2.0, 5.77, 25.46], [-0.1, 2.26, 25.4], [5.99, 3.46, 26.43], [7.98, 0.01, 26.43], [1.99, 3.46, 26.07], [4.0, 0.0, 26.42], [1.99, 3.46, 28.46], [5.99, 1.16, 53.97], [-0.0, 2.31, 53.08], [5.99, 3.46, 51.47], [5.99, 1.15, 49.88], [-0.01, 2.31, 48.93], [5.99, 1.15, 47.33], [-0.01, 2.31, 46.34], [5.98, 3.46, 44.75], [5.99, 1.15, 43.15], [-0.01, 2.31, 42.16], [5.99, 1.15, 40.56], [-0.01, 2.31, 39.57], [5.98, 3.46, 37.97], [5.99, 1.15, 36.37], [-0.01, 2.31, 35.38], [5.99, 1.15, 33.78], [-0.04, 2.29, 32.83], [5.98, 3.46, 31.17], [5.98, 1.15, 29.78], [-0.37, 2.09, 28.28], [2.0, 1.16, 53.97], [3.99, 2.31, 53.08], [1.99, 3.46, 51.47], [1.99, 1.15, 49.88], [3.99, 2.31, 48.93], [1.99, 1.15, 47.33], [3.99, 2.31, 46.34], [1.99, 3.46, 44.75], [1.99, 1.15, 43.15], [3.99, 2.31, 42.16], [1.99, 1.15, 40.56], [3.99, 2.31, 39.57], [1.99, 3.46, 37.97], [1.99, 1.15, 36.37], [3.99, 2.31, 35.38], [1.99, 1.15, 33.78], [4.02, 2.29, 32.83], [1.99, 3.46, 31.42], [1.99, 1.28, 29.54], [4.35, 2.09, 28.27], [3.99, 4.62, 53.97], [-2.0, 5.77, 53.08], [7.99, 0.0, 51.47], [3.99, 4.61, 49.88], [-2.0, 5.77, 48.93], [3.99, 4.61, 47.33], [-2.0, 5.77, 46.34], [3.99, 6.92, 44.75], [3.99, 4.61, 43.15], [-2.0, 5.77, 42.16], [3.99, 4.61, 40.56], [-2.0, 5.77, 39.57], [3.99, 6.92, 37.97], [3.99, 4.61, 36.37], [-2.0, 5.77, 35.38], [3.99, 4.61, 33.78], [-2.01, 5.77, 32.78], [3.99, 6.92, 31.17], [3.88, 4.55, 29.55], [-2.0, 5.77, 28.33], [-0.0, 4.62, 53.97], [2.0, 5.77, 53.08], [3.99, 0.0, 51.47], [-0.0, 4.61, 49.88], [1.99, 5.77, 48.93], [-0.01, 4.61, 47.33], [1.99, 5.77, 46.34], [-0.01, 6.92, 44.75], [-0.01, 4.61, 43.15], [1.99, 5.77, 42.16], [-0.01, 4.61, 40.56], [1.99, 5.77, 39.57], [-0.01, 6.92, 37.97], [-0.01, 4.61, 36.37], [1.99, 5.77, 35.38], [-0.01, 4.61, 33.78], [1.99, 5.81, 32.83], [-0.01, 6.92, 31.17], [0.1, 4.55, 29.55], [1.99, 6.19, 28.27]], "relaxed_positions_A": [[2.15, 5.67, 6.51], [3.99, 2.48, 6.51], [-2.15, 5.67, 6.51], [-1.75, 3.31, 6.59], [-0.0, 0.29, 6.59], [1.74, 3.31, 6.59], [-0.0, 6.91, 6.65], [0.0, 0.0, 9.08], [-1.99, 3.45, 9.08], [0.0, 6.92, 9.15], [1.99, 3.45, 9.07], [0.0, 4.6, 9.94], [1.99, 1.16, 9.94], [4.0, 4.61, 9.93], [6.0, 1.15, 9.94], [2.0, 1.15, 12.38], [0.0, 4.61, 12.38], [5.99, 1.15, 12.38], [3.99, 4.61, 12.38], [2.0, 5.77, 13.19], [3.99, 2.31, 13.19], [-2.0, 5.77, 13.19], [0.0, 2.31, 13.19], [3.99, 2.31, 15.64], [2.0, 5.77, 15.64], [0.0, 2.31, 15.64], [-2.0, 5.77, 15.64], [0.0, 0.0, 16.45], [5.99, 3.46, 16.45], [3.99, 0.0, 16.45], [2.0, 3.46, 16.45], [5.99, 3.46, 18.9], [0.0, 0.0, 18.9], [2.0, 3.46, 18.9], [3.99, 0.0, 18.9], [2.0, 1.15, 19.72], [0.0, 4.61, 19.72], [5.99, 1.15, 19.72], [3.99, 4.61, 19.72], [0.0, 4.61, 22.16], [2.0, 1.15, 22.16], [3.99, 4.61, 22.16], [5.99, 1.15, 22.16], [3.99, 2.31, 22.97], [2.0, 5.77, 22.97], [-0.0, 2.31, 22.97], [-2.0, 5.77, 22.99], [1.98, 5.87, 25.42], [4.08, 2.26, 25.42], [-2.01, 5.77, 25.45], [-0.1, 2.26, 25.42], [5.98, 3.46, 26.41], [7.97, 0.01, 26.41], [1.99, 3.46, 26.14], [3.99, 0.01, 26.41], [1.98, 3.47, 28.55], [5.98, 1.16, 54.16], [-0.01, 2.32, 53.26], [5.98, 3.47, 51.65], [5.98, 1.16, 50.07], [-0.01, 2.31, 49.11], [5.98, 1.16, 47.51], [-0.01, 2.31, 46.52], [5.98, 3.46, 44.93], [5.98, 1.16, 43.33], [-0.01, 2.31, 42.34], [5.98, 1.16, 40.74], [-0.01, 2.31, 39.75], [5.98, 3.46, 38.15], [5.98, 1.16, 36.56], [-0.01, 2.31, 35.57], [5.98, 1.16, 33.97], [-0.05, 2.29, 32.99], [5.98, 3.46, 31.32], [5.98, 1.16, 29.88], [-0.39, 2.09, 28.29], [1.99, 1.16, 54.16], [3.99, 2.32, 53.26], [1.99, 3.47, 51.65], [1.99, 1.16, 50.07], [3.98, 2.31, 49.11], [1.98, 1.16, 47.51], [3.98, 2.31, 46.52], [1.98, 3.46, 44.93], [1.98, 1.16, 43.33], [3.98, 2.31, 42.34], [1.98, 1.16, 40.74], [3.98, 2.31, 39.75], [1.98, 3.46, 38.15], [1.98, 1.16, 36.56], [3.98, 2.31, 35.57], [1.98, 1.16, 33.97], [4.02, 2.29, 32.99], [1.98, 3.46, 31.54], [1.98, 1.28, 29.68], [4.36, 2.09, 28.28], [3.99, 4.62, 54.16], [-2.01, 5.78, 53.26], [7.98, 0.01, 51.65], [3.98, 4.62, 50.07], [-2.01, 5.77, 49.11], [3.98, 4.62, 47.51], [-2.01, 5.77, 46.52], [3.98, 6.92, 44.93], [3.98, 4.62, 43.33], [-2.01, 5.77, 42.34], [3.98, 4.62, 40.74], [-2.01, 5.77, 39.75], [3.98, 6.92, 38.15], [3.98, 4.62, 36.56], [-2.01, 5.77, 35.57], [3.98, 4.62, 33.97], [-2.01, 5.77, 32.92], [3.98, 6.92, 31.31], [3.87, 4.56, 29.68], [-2.01, 5.77, 28.3], [-0.01, 4.62, 54.16], [1.99, 5.78, 53.26], [3.98, 0.01, 51.65], [-0.01, 4.62, 50.07], [1.98, 5.77, 49.11], [-0.01, 4.62, 47.51], [1.98, 5.77, 46.52], [-0.01, 6.92, 44.93], [-0.01, 4.62, 43.33], [1.98, 5.77, 42.34], [-0.01, 4.62, 40.74], [1.98, 5.77, 39.75], [-0.01, 6.92, 38.15], [-0.01, 4.62, 36.56], [1.98, 5.77, 35.57], [-0.01, 4.62, 33.97], [1.98, 5.81, 32.99], [-0.01, 6.92, 31.32], [0.09, 4.56, 29.67], [1.98, 6.21, 28.29]], "largest_force_eV_per_A": 0.037}, "notes_on_the_results": {"warnings": ["The slab of GaAs carries a field, by which its levels are put 0.16 eV higher at the interface than in its middle. The values are less sure for that.", "Alone, the slab of GaAs has states deep in its gap, as a face that isn't fully reconstructed does. Its bare levels, the dipole and the work may therefore be far from a real surface's, and so may the line-up where the crystals hardly bond.", "Alone, the slab of GaAs has rearranged, moving an atom of Ga by 2.6 Å. Its bare levels are that slab's, and the work is measured against it."]}, "run_times": ["structure search with the learned potential PET-MAD and D3 (136 atoms): 233 s on 16 vCPUs (Intel Xeon).", "r²SCAN+rVV10 potentials and edges of a bulk crystal in our DFT code (2 atoms): 9 s on 16 vCPUs (Intel Xeon).", "HSE06 band edges of a bulk crystal in our DFT code (2 atoms): 11 s on 16 vCPUs (Intel Xeon).", "r²SCAN+rVV10 potentials and edges of a bulk crystal in our DFT code (5 atoms): 5 s on 16 vCPUs (AMD EPYC).", "HSE06 band edges of a bulk crystal in our DFT code (5 atoms): 21 s on 16 vCPUs (Intel Xeon).", "r²SCAN+rVV10 relaxation of a slab in our DFT code, 3 runs (80 to 136 atoms): 301 to 4,201 s each on 16 vCPUs (AMD EPYC).", "r²SCAN+rVV10 single point of a slab in our DFT code, 3 runs (80 to 136 atoms): 451 to 5,007 s each on 16 vCPUs (AMD EPYC).", "r²SCAN+rVV10 relaxation of a slab in our DFT code, 2 runs (56 atoms): 60 to 117 s each on 16 vCPUs (AMD EPYC, Intel Xeon).", "r²SCAN+rVV10 single point of a slab in our DFT code, 2 runs (56 atoms): 87 to 200 s each on 16 vCPUs (AMD EPYC, Intel Xeon)."]}